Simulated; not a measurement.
{"property": "nucleation of a metal on a surface: a small cluster, flat against heaped", "metal": "Mo", "atoms": 6, "substrate": "Ta(110)", "series": ["Mo clusters on Ta(110), by the number of atoms", "Clusters of 6 atoms on Ta(110), by the metal", "Clusters of 6 Mo atoms, by the substrate"], "slab": "The slab was cut from the bulk crystal, and its lowest 48 atoms are held. Its cell has 96 atoms.", "method": "Plane-wave PAW DFT, with a dipole correction, a 3×3 k-mesh and 0.15 eV of Gaussian smearing, from which the energies are extrapolated to none. r²SCAN+rVV10 (cutoff 450 eV) chose the structures. RPBE (420 eV) and PBEsol (420 eV) relaxed those again wherever they give a value, with no wider search. Each of these has its own lattice constant. In the DFT code each final energy had a search for lower electronic states with collinear spins, which doesn't try every magnetic order. There is no spin–orbit, zero-point or thermal term, and no vibrations were calculated. The free atom is in each method's lowest state, which needn't be the real atom's.", "search": "The learned potentials PET-MAD-S v1.6.0 and PET-OMat-S v1.0.0 (with D3) relaxed 200 random, grown and altered starts, and any that split or came within 4.3 Å of its periodic image was dropped. r²SCAN+rVV10 at 450 eV on a 2×2 k-mesh shifted off Γ began to relax 24 of their low structures, and went on with 7, of which 3 had the full settings. A potential also chose some of the relaxations' steps, but every structure here ends on DFT's own forces (at most 0.06 eV/Å, or 0.08 in the other relaxed methods).", "definitions": "A cluster is heaped if an atom sits on top of others, or stands over 1.2 Å above one and clearly further from the slab, so an upright one counts. Any other is called flat, and can be tilted, puckered or even three-dimensional. Either may be a saddle. One under which a bond of the slab has parted counts apart, as reacted. Reactions, alloying and defects weren't searched for. But for their difference, the energies are of the lower of flat and heaped, and a positive binding is a gain.", "known_errors": "This method missed our own marks against measurements. In r²SCAN+rVV10, dimers' binding on metals had a median error of 47% (0.09 eV; always guessing the measured median gives 34%), too strong in 6 of 14, with the right sign in 10 of 11 changes over 0.1 eV. Lone atoms' binding, nearly all on metals, had a median error of 26% (0.53 eV; always guessing the measured median gives 15%), too strong in 21 of 26, with the right sign in 48 of 62 changes over 0.1 eV. Whether the flat cluster of six is the lower gave the observed wetting in 50 of 59 pairs, and wrongly said 'wets' in 9 and 'does not wet' in 0, while guessing that metals alone are wetted gets 50. No nitride, silica or passivated face was among these. A search of twice the effort from another seed, on 25 random pairs of this sort, ended over 0.1 eV lower for 8 of 129 structures and as much higher for 1 (by at most 1.2 eV, or 11% of that one's binding against free atoms). It found 6 forms that the first hadn't, and missed 3. With a denser mesh (and a metal one layer thicker) or a wider sheet, the binding per atom of 12 clusters of four against free atoms moved by at most 0.09 eV (2%). Heaped less flat moved by at most 0.11 eV (10% of its mean size), but for one case whose new search missed the lowest heap, by 2.0 eV.", "energies_eV": {"heaped less flat, for the whole cluster (positive if flat is lower)": {"r²SCAN+rVV10": 1.54, "RPBE": 1.5, "PBEsol": 1.6}, "binding per atom, against lone adatoms": {"r²SCAN+rVV10": 0.56, "RPBE": 0.49, "PBEsol": 0.65}, "binding of the last atom, against a lone adatom": {"r²SCAN+rVV10": 0.84, "RPBE": 0.76, "PBEsol": 1.0}, "energy per atom over the bulk metal": {"r²SCAN+rVV10": 0.58, "RPBE": 0.46, "PBEsol": 0.64}, "binding per atom, against free atoms": {"r²SCAN+rVV10": 5.4, "RPBE": 5.19, "PBEsol": 6.48}, "binding against two clusters, of 4 and 2 atoms": {"r²SCAN+rVV10": 0.9, "RPBE": 0.75, "PBEsol": 1.05}, "binding against two clusters, of 3 and 3 atoms": {"r²SCAN+rVV10": 1.12, "RPBE": 1.03, "PBEsol": 1.35}}, "agreement_on_the_sign": {"heaped less flat, for the whole cluster (positive if flat is lower)": "all 3 methods agree", "binding per atom, against lone adatoms": "all 3 methods agree"}, "structures_in_r²SCAN+rVV10": {"surface_cell_ang": [[11.41, -8.07], [7.61, 10.76]], "flat": {"shape": "planar", "raised_atoms": 0, "distances_between_neighbours_ang": [2.44, 2.45, 2.54, 2.58, 2.58, 2.81, 2.81, 2.96, 2.96], "each_atom's_nearest_in_the_slab_ang": ["Ta 2.59, Ta 2.72", "Ta 2.59, Ta 2.63, Ta 2.97", "Ta 2.53, Ta 2.70", "Ta 2.59, Ta 2.72", "Ta 2.53, Ta 2.70", "Ta 2.59, Ta 2.63, Ta 2.97"], "heights_over_the_clean_slab's_highest_atom_but_H_ang": [2.05, 2.11, 1.97, 2.05, 1.97, 2.11], "largest_move_of_a_slab_atom_but_H_ang": 0.12, "bader_charge_e": -1.91, "atoms'_Hirshfeld_moments_muB": [0.0, 0.0, 0.0, 0.0, 0.0, 0.0], "moment_of_the_cell_muB": 0.0, "work_function_eV": 4.32, "binding_within_the_cluster_lifted_off_and_frozen_eV": 10.82, "binding_of_that_frozen_cluster_to_the_slab_eV": 21.59, "distance_to_its_periodic_image_ang": 7.9, "atoms_from_its_middle_ang": ["Mo 1.27 -0.10 0.01", "Mo -2.07 2.55 0.06", "Mo 0.37 2.56 -0.07", "Mo -1.27 0.10 0.01", "Mo -0.37 -2.56 -0.07", "Mo 2.07 -2.55 0.06"], "nearest_slab_atoms_ang": ["Ta 0.47 -1.33 -2.12", "Ta -0.46 1.33 -2.12", "Ta 1.42 -4.03 -1.96", "Ta -1.41 4.03 -1.96", "Ta -3.31 1.38 -1.93", "Ta 3.32 -1.38 -1.93", "Ta -1.44 -4.06 -2.05", "Ta 1.44 4.05 -2.04", "Ta 2.43 1.34 -1.98", "Ta -2.43 -1.35 -1.98", "Ta -4.29 4.05 -1.97", "Ta 4.29 -4.06 -1.97"]}, "heaped": {"shape": "three-dimensional", "raised_atoms": 1, "distances_between_neighbours_ang": [2.31, 2.38, 2.49, 2.59, 2.65, 2.91, 2.97, 3.03, 3.06, 3.13], "each_atom's_nearest_in_the_slab_ang": ["Ta 2.45, Ta 2.76", "Ta 2.54, Ta 2.68", "Ta 2.57, Ta 2.60", "Ta 2.51, Ta 2.63", "Ta 2.99", "Ta 2.47, Ta 2.65"], "heights_over_the_clean_slab's_highest_atom_but_H_ang": [1.99, 2.03, 2.08, 1.91, 3.15, 1.89], "largest_move_of_a_slab_atom_but_H_ang": 0.17, "bader_charge_e": -1.73, "atoms'_Hirshfeld_moments_muB": [0.0, 0.0, 0.0, 0.0, 0.0, 0.0], "moment_of_the_cell_muB": 0.0, "work_function_eV": 4.23, "binding_within_the_cluster_lifted_off_and_frozen_eV": 9.84, "binding_of_that_frozen_cluster_to_the_slab_eV": 21.03, "distance_to_its_periodic_image_ang": 8.5, "atoms_from_its_middle_ang": ["Mo 1.21 0.98 -0.18", "Mo -1.76 0.79 -0.14", "Mo 1.87 -2.00 -0.10", "Mo -1.15 -2.28 -0.27", "Mo 0.02 -0.73 0.97", "Mo -0.19 3.23 -0.29"], "nearest_slab_atoms_ang": ["Ta 1.91 2.08 -2.26", "Ta -0.99 1.98 -2.25", "Ta -1.98 -3.46 -2.32", "Ta 2.88 -0.67 -2.05", "Ta 0.92 -3.43 -2.05", "Ta 0.00 -0.69 -2.02", "Ta 0.93 4.73 -2.17", "Ta -2.92 -0.70 -2.04", "Ta -1.94 4.68 -2.06", "Ta 3.76 -3.38 -2.07", "Ta -3.86 2.02 -2.06"]}}, "lone_adatom": {"binding_against_the_free_atom_eV": {"r²SCAN+rVV10": 4.85, "RPBE": 4.7, "PBEsol": 5.83}, "in_r²SCAN+rVV10": {"each_atom's_nearest_in_the_slab_ang": ["Ta 2.46, Ta 2.46, Ta 2.80, Ta 2.80"], "heights_over_the_clean_slab's_highest_atom_but_H_ang": [1.67], "largest_move_of_a_slab_atom_but_H_ang": 0.11, "bader_charge_e": -0.53, "atoms'_Hirshfeld_moments_muB": [0.0], "moment_of_the_cell_muB": 0.0, "work_function_eV": 4.74}}, "free_atom's_unpaired_electrons": {"r²SCAN+rVV10": 6.0, "RPBE": 6.0, "PBEsol": 6.0}, "bulk_metal_cohesive_energy_eV": {"r²SCAN+rVV10": 5.99, "RPBE": 5.65, "PBEsol": 7.12}, "clean_slab_in_r²SCAN+rVV10": {"work_function_eV": 4.99}, "other_runs": "Those of the lone adatom, the clean slab and the other references are in this pair's record of two atoms, and each smaller cluster's in its own.", "run_times": ["search for a cluster's structures on the learned potential PET-MAD-S v1.6.0 (102 atoms): 483 s on 8 vCPUs (AMD EPYC).", "search for a cluster's structures on the learned potential PET-OMat-S v1.0.0 (102 atoms): 491 s on 8 vCPUs (AMD EPYC).", "r²SCAN+rVV10 points of a first look at a cluster (first steps chosen on PET-MAD-S v1.6.0, corrected to them), in the DFT code, 12 runs (102 atoms): 350 to 1,342 s each on 32 vCPUs (AMD EPYC, Intel Xeon).", "r²SCAN+rVV10 points of a first look at a cluster (first steps chosen on PET-OMat-S v1.0.0, corrected to them), in the DFT code, 10 runs (102 atoms): 369 to 616 s each on 32 vCPUs (AMD EPYC, Intel Xeon).", "relaxation of a cluster on the slab, with no result as it ran out of memory, 2 runs: 1,035 to 1,392 s each on 16 vCPUs (AMD EPYC).", "r²SCAN+rVV10 points of a first look at a cluster (first steps chosen on PET-OMat-S v1.0.0, corrected to them), in the DFT code, 2 runs (102 atoms): 883 to 1,386 s each on 16 vCPUs (AMD EPYC).", "r²SCAN+rVV10 points that relax a cluster (first steps chosen on PET-MAD-S v1.6.0, corrected to them), in the DFT code, 3 runs (102 atoms): 229 to 1,605 s each on 8 vCPUs (AMD EPYC, Intel Xeon).", "r²SCAN+rVV10 points that relax a cluster (first steps chosen on PET-OMat-S v1.0.0, corrected to them), in the DFT code (102 atoms): 3,119 s on 32 vCPUs (AMD EPYC).", "r²SCAN+rVV10 points that relax a cluster (first steps chosen on PET-OMat-S v1.0.0, corrected to them), in the DFT code (102 atoms): 612 s on 8 vCPUs (AMD EPYC).", "r²SCAN+rVV10 points that relax a cluster, with the search for lower states (first steps chosen on PET-MAD-S v1.6.0, corrected to them), in the DFT code, 2 runs (102 atoms): 1,605 to 3,665 s each on 32 vCPUs (Intel Xeon).", "r²SCAN+rVV10 points that relax a cluster, with the search for lower states (first steps chosen on PET-OMat-S v1.0.0, corrected to them), in the DFT code (102 atoms): 2,215 s on 32 vCPUs (AMD EPYC).", "RPBE points that relax a cluster, with the search for lower states (first steps chosen on PET-MAD-S v1.6.0, corrected to them), in the DFT code, 2 runs (102 atoms): 755 to 936 s each on 32 vCPUs (AMD EPYC, Intel Xeon).", "PBEsol points that relax a cluster, with the search for lower states (first steps chosen on PET-MAD-S v1.6.0, corrected to them), in the DFT code, 2 runs (102 atoms): 516 to 1,675 s each on 32 vCPUs (AMD EPYC, AMD EPYC 9755).", "r²SCAN+rVV10 single points of a cluster lifted off its slab, with the search for lower states, in the DFT code, 2 runs (6 atoms): 227 to 369 s each on 8 vCPUs (AMD EPYC)."]}